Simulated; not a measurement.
{"material": "R3m RbIO₃(11-20) on I-42d CdSnAs₂(101)", "family": "junctions of semiconductors and insulators", "design": {"substrate": "CdSnAs2", "film": "RbIO3", "fit": 1}, "method": "One abrupt interface between two stoichiometric slabs in vacuum, at 0 K, with the film strained to the substrate. Indices are on the axes of each space group's standard setting. Each crystal was relaxed beforehand in r²SCAN+rVV10 in VASP. The learned potential PET-MAD ranked its faces and endings, and with D3 chose the arrangement, and but for magnetic metals and some other magnets set the film's thinning and inner displacements and each slab's far face, which DFT holds as they are. r²SCAN+rVV10 in our DFT code (PAW, 480 eV, dipole correction) relaxed up to 6 Å on each side of the interface, and the same atoms of each slab alone, for up to three pairs of endings. The values are those of the pair with the highest work of separation less the cost of its two cuts, which is the potential's. Band edges are those of the unstrained bulk crystals in HSE06, plus any spin–orbit shift, lined up by the atoms' potentials in each slab's middle, and followed to the interface along any field there. The spin–orbit shifts of CdSnAs₂ are HSE06's own, on that build. They're how far the whole zone's edges move, against the mean potential, when the coupling is turned on. The spin–orbit shifts of RbIO₃ are from r²SCAN in VASP.", "check_against_measurements": {"summary": "The valence offsets were compared with published measurements on 103 pairs, whatever face was measured, and the conduction offsets on 40, many of them derived from measured gaps. They were 0.91 and 0.93 eV off (root mean square). Half of the valence offsets were within 0.38 eV, but 19 missed by over 1 eV, and the worst by 3.9 eV. Sorted afterwards, those with a face that is said to be made neutral by a partly filled plane, or with a warning of a field, did no better than predicting no change, and those with a gap of over 6 eV were about 1.2 eV off. The work and the dipole are unchecked. About a fifth of the library was added after this comparison: most of its magnets, ordered alloys and semimetals, every crystal of over 24 atoms, and those with Pr, Nd or a noble gas.", "properties": {"valence offset": {"bar": "missed, with a mean error in a change of 0.92 eV, against a bar of 0.35 and 1.76 for predicting no change", "least_change_taken_as_resolved": "0.95 eV"}, "conduction offset": {"bar": "missed, with a mean error in a change of 0.70 eV, against a bar of 0.35 and 1.42 for predicting no change", "least_change_taken_as_resolved": "0.95 eV"}}}, "known_limit": "Our DFT code often warns that a k-mesh, which is shifted off Γ, lacks the crystal's symmetry. For 107 bulk crystals with that warning, the HSE06 gaps were within 0.1 eV of VASP's. Its effect on the slabs is untested.", "warnings": ["Nothing tests how far the two crystals would react in time, or whether this interface could be grown. Other faces, endings or oxygen contents can give very different values."], "caution": "Some of these results are doubtful; see the notes after them.", "substrate": {"formula": "CdSnAs2", "space_group": "I-42d", "lattice_lengths_A": [6.121, 6.121, 11.989], "face": "(101)", "cells_in_the_ending": 2, "outer_planes_before_relaxing": "Cd, As at 0.7 Å, Cd at 1.4 Å, As₂ at 2.1 Å", "on_the_relaxed_bare_face": "each element's outermost atom lies at a depth of 0.0 Å for As, 0.6 Å for Cd and 2.2 Å for Sn", "hse06_gap_eV": 0.18, "r2scan_rvv10_gap_without_spin_orbit_coupling_eV": 0.05, "spin_orbit_coupling_included": true, "bare_ionisation_energy_eV": 4.93, "bare_electron_affinity_eV": 4.75}, "film": {"formula": "RbIO3", "space_group": "R3m", "lattice_lengths_A": [6.315, 6.315, 7.751], "face": "(11-20)", "cells_in_the_ending": 1, "outer_planes_before_relaxing": "O, RbIO at 1.4 Å, O at 2.8 Å", "on_the_relaxed_bare_face": "each element's outermost atom lies at a depth of 0.0 Å for O, 1.1 Å for I and 1.2 Å for Rb", "note": "The lattice lengths are the unstrained crystal's, and the bare levels the strained film's.", "hse06_gap_eV": 3.59, "r2scan_rvv10_gap_without_spin_orbit_coupling_eV": 3.05, "spin_orbit_coupling_included": true, "bare_ionisation_energy_eV": 6.82, "bare_electron_affinity_eV": 3.23}, "fit": "3 cells of RbIO₃(11-20) on 2 of CdSnAs₂(101), with [1-102] along [010], in 82.4 Å² and 170 atoms; the film is strained by +0.4% and −3.2% in the plane and +1.3% along its normal", "values": {"valence_offset_eV": -2.41, "conduction_offset_eV": 1.0, "work_of_separation_J_per_m2": 0.35, "shortest_distance_across_A": 2.33, "interface_dipole_eV": -0.52, "alignment": "straddling (type I), with the lower conduction edge in CdSnAs₂ and the higher valence edge in CdSnAs₂"}, "standard_errors": {}, "definitions": {"valence_offset_eV": "The film's valence edge less the substrate's.", "conduction_offset_eV": "The film's conduction edge less the substrate's.", "work_of_separation_J_per_m2": "The energy to part the interface into two relaxed slabs, with the film still strained.", "shortest_distance_across_A": "The shortest distance between an atom of the substrate and one of the film.", "interface_dipole_eV": "How far joining raises the film's levels against the substrate's, from where a common vacuum level puts them."}, "search": ["the learned potential PET-MAD, with D3's dispersion, relaxed 32 placings, and has a work of separation of 0.40 J/m² for this one", "CdSnAs₂(101) is made neutral by a partly filled outer plane, and ends, before relaxing and in 2 cells of its face, in Cd, As at 0.7 Å, Cd at 1.4 Å, As₂ at 2.1 Å", "RbIO₃ ends, before relaxing and in one cell of its face, in O, RbIO at 1.4 Å, O at 2.8 Å"], "other_endings": [], "bonding": "shortest distance across 2.33 Å (O–Cd, the film's atom first); contacts within 1.17 times their covalent radii and 0.7 Å of both atoms' shortest: O–Cd 2.4 per nm² at 2.33–2.44 Å, Rb–As 1.2 per nm² at 3.45 Å", "structure": {"cell_A": [[6.121, 0.0, 0.0], [0.0, 13.461, 0.0], [0.0, 0.0, 60.48]], "symbols": "Cd As Cd As As Sn Sn As As Sn Sn As As Cd Cd As As Cd Cd As As Sn Sn As As Sn Sn As As Cd Cd As As Cd Cd As As Sn Sn As As Sn Sn As As Cd Cd As As Cd Cd As As Sn Sn As As Sn Sn As As Cd Cd As As Cd Cd As As Sn Sn As As Sn Sn As As Cd As Cd O Rb I O O O Rb I O O O Rb I O O O Rb I O O O Rb I O O O Rb I O O O Rb I O O O Rb I O O O Rb I O O O Rb I O O O Rb I O O O Rb I O O O Rb I O O O Rb I O O O Rb I O O O Rb I O O O Rb I O O O Rb I O O", "substrate_atoms": 80, "positions_from_the_learned_potential_A": [[3.02, 6.88, 7.24], [1.15, 8.46, 6.69], [2.56, 10.24, 8.01], [1.32, 12.56, 8.14], [4.82, 5.41, 8.29], [2.73, 0.87, 9.41], [0.04, 7.61, 8.9], [4.59, 9.66, 9.6], [1.47, 3.1, 9.29], [6.07, 11.71, 10.23], [3.1, 4.95, 10.25], [4.67, 0.35, 11.0], [1.56, 6.99, 10.96], [0.12, 2.46, 11.54], [3.04, 9.05, 11.65], [1.49, 11.1, 12.28], [4.59, 4.36, 12.32], [3.06, 13.12, 12.98], [0.0, 6.39, 12.98], [1.53, 1.7, 13.68], [4.59, 8.43, 13.68], [3.06, 3.72, 14.34], [0.0, 10.45, 14.34], [4.62, 12.48, 15.02], [1.56, 5.75, 15.02], [0.0, 1.05, 15.7], [3.06, 7.78, 15.7], [4.59, 3.07, 16.36], [1.53, 9.8, 16.36], [0.0, 5.11, 17.07], [3.06, 11.84, 17.07], [1.5, 0.41, 17.75], [4.56, 7.14, 17.75], [3.06, 2.44, 18.43], [0.0, 9.17, 18.43], [1.53, 4.48, 19.14], [4.59, 11.22, 19.14], [3.06, 6.5, 19.79], [0.0, 13.23, 19.79], [4.62, 1.8, 20.47], [1.56, 8.53, 20.47], [0.0, 3.83, 21.16], [3.06, 10.56, 21.16], [4.59, 5.85, 21.81], [1.53, 12.58, 21.81], [0.0, 7.89, 22.52], [3.06, 1.16, 22.52], [1.5, 3.19, 23.2], [4.56, 9.93, 23.2], [3.06, 5.22, 23.88], [0.0, 11.96, 23.88], [1.53, 7.27, 24.59], [4.59, 0.54, 24.59], [3.06, 9.29, 25.24], [0.0, 2.56, 25.24], [4.62, 4.59, 25.93], [1.56, 11.32, 25.93], [0.0, 6.62, 26.61], [3.06, 13.35, 26.61], [4.59, 8.63, 27.26], [1.53, 1.9, 27.26], [0.0, 10.68, 27.97], [3.06, 3.95, 27.97], [1.54, 6.01, 28.6], [4.53, 12.67, 28.68], [3.18, 7.91, 29.44], [6.12, 1.22, 29.31], [1.59, 10.01, 29.99], [4.66, 3.32, 29.92], [3.02, 12.09, 30.77], [0.04, 5.38, 30.65], [4.54, 7.21, 31.66], [1.5, 0.65, 31.38], [5.78, 9.46, 31.6], [3.09, 2.71, 31.93], [4.38, 11.23, 32.86], [1.83, 4.96, 32.5], [5.84, 13.46, 33.23], [4.25, 1.96, 34.09], [0.12, 3.48, 33.65], [3.98, 8.08, 53.79], [5.4, 10.33, 52.54], [2.54, 8.02, 52.69], [2.22, 6.22, 52.61], [3.39, 8.27, 51.09], [0.42, 8.2, 50.91], [2.26, 10.38, 49.44], [5.44, 8.07, 49.46], [5.23, 6.25, 49.43], [0.55, 8.24, 48.11], [3.61, 8.25, 47.59], [5.35, 10.33, 46.25], [2.38, 8.02, 46.25], [2.07, 6.21, 46.25], [3.61, 8.24, 44.91], [0.55, 8.25, 44.39], [2.29, 10.33, 43.05], [5.45, 8.02, 43.05], [5.13, 6.21, 43.05], [0.55, 8.24, 41.72], [3.61, 8.25, 41.19], [5.33, 10.34, 39.83], [2.38, 8.09, 39.83], [2.19, 6.27, 39.83], [3.48, 8.27, 38.38], [0.32, 8.26, 38.02], [2.24, 10.34, 36.6], [5.51, 8.01, 36.46], [5.21, 6.2, 36.54], [0.78, 8.12, 35.31], [3.98, 3.59, 53.79], [5.4, 5.84, 52.54], [2.54, 3.53, 52.69], [2.22, 1.73, 52.61], [3.39, 3.78, 51.09], [0.42, 3.71, 50.91], [2.26, 5.89, 49.44], [5.44, 3.58, 49.46], [5.23, 1.76, 49.43], [0.55, 3.76, 48.11], [3.61, 3.76, 47.59], [5.35, 5.84, 46.25], [2.38, 3.53, 46.25], [2.07, 1.72, 46.25], [3.61, 3.76, 44.91], [0.55, 3.76, 44.39], [2.29, 5.84, 43.05], [5.45, 3.53, 43.05], [5.13, 1.72, 43.05], [0.55, 3.76, 41.72], [3.61, 3.76, 41.19], [5.31, 6.0, 39.93], [2.35, 3.61, 39.87], [2.17, 1.78, 39.86], [3.41, 3.76, 38.36], [0.23, 3.92, 38.43], [2.27, 5.89, 36.68], [5.46, 3.48, 36.9], [5.36, 1.68, 37.19], [0.85, 3.54, 35.83], [3.98, 12.57, 53.79], [5.4, 1.35, 52.54], [2.54, 12.51, 52.69], [2.22, 10.7, 52.61], [3.39, 12.76, 51.09], [0.42, 12.69, 50.91], [2.26, 1.41, 49.44], [5.44, 12.56, 49.46], [5.23, 10.73, 49.43], [0.55, 12.73, 48.11], [3.61, 12.74, 47.59], [5.35, 1.36, 46.25], [2.38, 12.5, 46.25], [2.07, 10.69, 46.25], [3.61, 12.73, 44.91], [0.55, 12.74, 44.39], [2.29, 1.36, 43.05], [5.45, 12.5, 43.05], [5.13, 10.69, 43.05], [0.55, 12.73, 41.72], [3.61, 12.74, 41.19], [5.34, 1.37, 40.01], [2.38, 12.54, 39.86], [2.14, 10.72, 39.91], [3.5, 12.61, 38.4], [0.41, 12.6, 38.05], [2.28, 1.31, 36.87], [5.44, 12.56, 36.59], [5.17, 10.76, 36.48], [0.63, 12.79, 35.3]], "relaxed_positions_A": [[3.02, 6.88, 7.24], [1.15, 8.46, 6.69], [2.56, 10.24, 8.01], [1.32, 12.56, 8.14], [4.82, 5.41, 8.29], [2.73, 0.87, 9.41], [0.04, 7.61, 8.9], [4.59, 9.66, 9.6], [1.47, 3.1, 9.29], [6.07, 11.71, 10.23], [3.1, 4.95, 10.25], [4.67, 0.35, 11.0], [1.56, 6.99, 10.96], [0.12, 2.46, 11.54], [3.04, 9.05, 11.65], [1.49, 11.1, 12.28], [4.59, 4.36, 12.32], [3.06, 13.12, 12.98], [0.0, 6.39, 12.98], [1.53, 1.7, 13.68], [4.59, 8.43, 13.68], [3.06, 3.72, 14.34], [0.0, 10.45, 14.34], [4.62, 12.48, 15.02], [1.56, 5.75, 15.02], [0.0, 1.05, 15.7], [3.06, 7.78, 15.7], [4.59, 3.07, 16.36], [1.53, 9.8, 16.36], [0.0, 5.11, 17.07], [3.06, 11.84, 17.07], [1.5, 0.41, 17.75], [4.56, 7.14, 17.75], [3.06, 2.44, 18.43], [0.0, 9.17, 18.43], [1.53, 4.48, 19.14], [4.59, 11.22, 19.14], [3.06, 6.5, 19.79], [0.0, 13.23, 19.79], [4.62, 1.8, 20.47], [1.56, 8.53, 20.47], [0.0, 3.83, 21.16], [3.06, 10.56, 21.16], [4.59, 5.85, 21.81], [1.53, 12.58, 21.81], [0.0, 7.89, 22.52], [3.06, 1.16, 22.52], [1.5, 3.19, 23.2], [4.56, 9.93, 23.2], [3.06, 5.22, 23.88], [0.0, 11.96, 23.88], [1.53, 7.27, 24.59], [4.59, 0.54, 24.59], [3.06, 9.29, 25.24], [0.0, 2.56, 25.24], [4.62, 4.59, 25.93], [1.56, 11.32, 25.93], [0.0, 6.62, 26.61], [3.06, 13.35, 26.61], [4.59, 8.63, 27.26], [1.53, 1.9, 27.26], [0.0, 10.68, 27.97], [3.06, 3.95, 27.97], [1.53, 6.01, 28.62], [4.53, 12.68, 28.68], [3.19, 7.92, 29.44], [6.13, 1.22, 29.31], [1.6, 10.02, 30.01], [4.68, 3.33, 29.93], [3.03, 12.11, 30.76], [0.04, 5.39, 30.66], [4.54, 7.23, 31.68], [1.52, 0.67, 31.39], [5.78, 9.47, 31.6], [3.1, 2.74, 31.92], [4.38, 11.25, 32.85], [1.83, 4.97, 32.54], [5.82, 13.47, 33.2], [4.23, 1.97, 34.11], [0.1, 3.46, 33.63], [3.91, 8.08, 53.8], [5.33, 10.32, 52.56], [2.47, 8.02, 52.71], [2.15, 6.21, 52.62], [3.33, 8.27, 51.11], [0.35, 8.2, 50.93], [2.2, 10.38, 49.46], [5.37, 8.07, 49.47], [5.16, 6.24, 49.45], [0.48, 8.24, 48.13], [3.54, 8.25, 47.6], [5.28, 10.33, 46.27], [2.32, 8.01, 46.27], [2.0, 6.2, 46.27], [3.54, 8.24, 44.93], [0.48, 8.25, 44.41], [2.22, 10.33, 43.07], [5.38, 8.01, 43.07], [5.06, 6.2, 43.07], [0.48, 8.24, 41.73], [3.54, 8.25, 41.21], [5.29, 10.34, 39.83], [2.34, 8.08, 39.84], [2.15, 6.27, 39.84], [3.45, 8.26, 38.41], [0.3, 8.27, 38.06], [2.25, 10.34, 36.57], [5.53, 7.99, 36.51], [5.26, 6.19, 36.62], [0.8, 8.09, 35.38], [3.91, 3.59, 53.8], [5.33, 5.84, 52.56], [2.47, 3.53, 52.71], [2.15, 1.73, 52.62], [3.33, 3.78, 51.11], [0.35, 3.71, 50.93], [2.2, 5.89, 49.46], [5.37, 3.58, 49.47], [5.16, 1.76, 49.45], [0.48, 3.75, 48.13], [3.54, 3.76, 47.6], [5.28, 5.84, 46.27], [2.32, 3.53, 46.27], [2.0, 1.72, 46.27], [3.54, 3.75, 44.93], [0.48, 3.76, 44.41], [2.22, 5.84, 43.07], [5.38, 3.53, 43.07], [5.06, 1.72, 43.07], [0.48, 3.75, 41.73], [3.54, 3.76, 41.21], [5.27, 5.97, 39.91], [2.31, 3.59, 39.88], [2.13, 1.78, 39.89], [3.37, 3.73, 38.41], [0.21, 3.87, 38.43], [2.3, 5.83, 36.62], [5.46, 3.45, 36.89], [5.35, 1.66, 37.19], [0.84, 3.51, 35.84], [3.91, 12.57, 53.8], [5.33, 1.35, 52.56], [2.47, 12.5, 52.71], [2.15, 10.7, 52.62], [3.33, 12.75, 51.11], [0.35, 12.68, 50.93], [2.2, 1.4, 49.46], [5.37, 12.55, 49.47], [5.16, 10.73, 49.45], [0.48, 12.73, 48.13], [3.54, 12.73, 47.6], [5.28, 1.35, 46.27], [2.32, 12.5, 46.27], [2.0, 10.69, 46.27], [3.54, 12.73, 44.93], [0.48, 12.73, 44.41], [2.22, 1.35, 43.07], [5.38, 12.5, 43.07], [5.06, 10.69, 43.07], [0.48, 12.73, 41.73], [3.54, 12.73, 41.21], [5.3, 1.36, 40.01], [2.34, 12.52, 39.86], [2.11, 10.72, 39.95], [3.47, 12.59, 38.44], [0.37, 12.58, 38.06], [2.28, 1.28, 36.88], [5.44, 12.52, 36.59], [5.19, 10.73, 36.5], [0.63, 12.76, 35.34]], "largest_force_eV_per_A": 0.008}, "notes_on_the_results": {"warnings": ["CdSnAs₂'s bare levels, and so the dipole, are those of its partly filled plane, and may be far from a real surface's. So may the line-up, where the crystals hardly bond.", "The joined cell has rearranged, moving an atom of Cd in CdSnAs₂ by 1.3 Å, and another search could end elsewhere.", "Alone, the slab of CdSnAs₂ has rearranged, moving an atom of Cd by 1.2 Å, much as in the joined cell. Its bare levels are that slab's, and the work is measured against it.", "The comparison with measurements had no search of the whole zone, and took every spin–orbit shift from r²SCAN, so it doesn't test how the edges of CdSnAs₂ are found here."]}, "run_times": ["structure search with the learned potential PET-MAD and D3 (170 atoms): 505 s on 16 vCPUs (AMD EPYC).", "r²SCAN+rVV10 potentials and edges of a bulk crystal in our DFT code, 2 runs (5 to 8 atoms): 5 to 7 s each on 16 vCPUs (AMD EPYC).", "HSE06 band edges of a bulk crystal in our DFT code, 2 runs (5 to 8 atoms): 7 to 13 s each on 16 vCPUs (AMD EPYC).", "r²SCAN+rVV10 relaxation of a slab in our DFT code, 3 runs (80 to 170 atoms): 126 to 2,461 s each on 16 vCPUs (AMD EPYC, Intel Xeon).", "r²SCAN+rVV10 single point of a slab in our DFT code, 3 runs (80 to 170 atoms): 73 to 342 s each on 16 vCPUs (AMD EPYC).", "HSE06 band edges of CdSnAs₂, at listed points and over the zone, in our DFT code (8 atoms): 20 s on 16 vCPUs (Intel Xeon).", "HSE06 band edges of CdSnAs₂ over the zone, without and with spin–orbit coupling, each started from r²SCAN, in our DFT code (8 atoms): 168 s on 16 vCPUs (Intel Xeon).", "HSE06 band edges of RbIO₃, at listed points and over the zone, in our DFT code (5 atoms): 15 s on 16 vCPUs (Intel Xeon)."]}